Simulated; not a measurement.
{"series": "Thermal ALD on δ-Ni₂Si(100) with SiH4", "what_changes": "the metal's precursor", "about": "These values are gathered from the members' own records, and the series may have further members that aren't given here. A pair of members is compared in the methods that have both. The methods disagree on it if two put it in opposite orders, each by more than any stated margin, and it's otherwise too close to tell if one is within that margin. Signs are counted likewise. A percentage is null where the mean size is within the margin. Agreement between methods doesn't show that they're right.", "quantities": [{"quantity": "the lowest temperature at which the precursor by itself goes on depositing its metal, or a carbide, nitride, oxide or phosphide of it, in K", "methods_and_checks": ["Our own mean-field simulations of thermal ALD on one face of the film, every 25 °C from 50 to 650 °C, with rate constants from plane-wave DFT: rev-vdW-DF2's structures and vibrations, and each functional's single points. Doses are 10 Pa of the precursor for 2 s and 100 Pa of each co-reactant for 10 s. optB88-vdW is close kin to rev-vdW-DF2, and RPBE has no dispersion, which can give a molecule a false barrier to landing. The model has only the film's own surface and buries free carbon only where a quantity says so, so it can miss the decomposition that ends a real window. It assumes that by-products never return, so that an uphill cycle can run, that a dose of Si or B limits itself, and that just one layer of a compound film can react in a cycle, and mixes freely. It also assumes that H and a co-reactant's own species don't crowd the precursor's, though in DFT's layers they do. Many windows rest on that, so a note gives rev-vdW-DF2's value with shared crowding where it differs. Each cycle has its own list of steps, whose choice can change a carbon-bearing precursor's growth hundreds of times, and decide whether there is any. A full layer can jam, since a step's products need their whole size in it, which can give a false lack of growth. Growth can be very sensitive to those sizes: making one residue 7% smaller cut one cycle's a hundredfold, and giving fragments that differ only in H their own sizes, in place of one, moved some onsets by over 200 K, in several functionals alike. Growth counts as the film's where it's near its composition, the precursor doesn't go on depositing with its residues, and no one foreign solid stays favoured, with over one atom a nm² of its foreign elements on the face, through all the doses (in unlimited growth, the precursor's) of the last cycle, or of most of the last ones where they swing. One usually is after some dose, so a real film may be impure. Growth doesn't count as self-limited where a longer dose of the precursor, or of a co-reactant with Al or Zn, was found to raise the deposit steeply, to several layers. All four functionals put every checked deposition from a halide, a carbonyl or RuO4 too far uphill, by about half of its enthalpy's mean size, so a lack of growth, or etching, may be false even where they agree. This model missed our pass mark against published processes (70% of each outcome right, and temperatures within 50 K, better than guessing their median and 75% in order). So did an earlier version, whose cases guided its changes. It ran at its own doses, on flat faces, and is fitted to no case, but wasn't built blind to any. Growth counted, self-limited or not, at any temperature that the paper tried, unless one foreign solid stayed favoured. The figures are rev-vdW-DF2's. Its new cases are too few for a pass. Of 6 processes that grew the metal, it grew it in 3, but all of those are just old cases with one more dose. In 6 that grew an oxide or a nitride, it grew no metal, but nothing else either. For 7 precursors, its temperatures of decomposition were a mean 219 K from the published ones (42% of the absolute temperature; +162 K with its sign), or 120 K (23%; +40 K) if their carbon can become graphite, against 85 K for guessing their median. Many of the published ones are only upper bounds, and one is disputed. On the old cases, which are no test of the changes, it grew the metal in 19 of the 24 that did (RPBE in 4, and rev-vdW-DF2 in 2 if every adsorbate crowds every other), and wrongly in 3 of the 11 that didn't. It was off by 78 K (16%; +58 K) in 18 lowest reported temperatures of growth, against 47 K for guessing, and by 267 K (50%; +255 K) in 8 of decomposition, or 126 K (24%; +37 K) with graphite, against 86 K. Temperatures outside 50 to 650 °C count as those ends, and without graphite 9 of the 15 precursors didn't decompose below 650 °C. Most of the processes that grew the metal burn the ligands of Ru, Rh or Ir, and none confirms the model's growth from a chloride, or of a silicide or an aluminide. The model also missed our pass mark on published processes for Co, Cu, Ni, Pt, W and four nitrides, with no silicide or aluminide among them. They were listed beforehand, but the model was then changed after runs on closely related cycles, and a few weren't calculated. In rev-vdW-DF2 it grew the metal in 13 of 15 that did (7 if every adsorbate crowds every other, and 4 in RPBE), though two of those were only a Cu precursor's own decomposition. The count stayed at 13 until more of nitrogen's steps were added, which made it 14, but that came after these results had been seen, so the gain is no test. It grew the metal in just 2 of 12 more that had been set aside as poorer tests. It grew a conducting nitride in 2 of 10 that did, and only from 450 °C. Of 28 that gave an oxide, another nitride or nothing, it wrongly grew the conductor in 11 (4 with that crowding), and nothing in 14. With O₂ or O₃ as the only co-reactant, all 12 processes of Co, Cu, Ni and W really gave oxides, but it gave the metal in 7. It was off by a mean 122 K (23% of the absolute temperature; +89 K with its sign) in 11 lowest reported temperatures of growth, most of all on the nitrides, against 79 K for guessing their median. In 11 temperatures of decomposition, many only bounds and none on Cu or Ni, it was off by 264 K (51%; +264 K), or 135 K (26%; +84 K) with graphite, against 66 K. Those figures count as 650 °C the 2 that didn't grow below that, and the 7 that didn't decompose (1 with graphite)."], "members": [{"member": "Ni(CH2CHCH2)2", "note": "With shared crowding, 323 K. Any metal from the precursor by itself grows at this compound face's rates, though it would soon cover the face, so such growth may be false. As the precursor lands, a ligand already lets go of much of its hold on the metal, so its binding includes that, and its first barriers aren't those of the whole molecule. Whether a search finds such a form is partly chance, and can make similar precursors' binding differ by over 2 eV. The precursor's carbon has no sink in the model's main runs, so any that stays shuts the face, and limits the growth by assumption. A lack of deposition by the precursor alone, or a window's upper end, is therefore no sign that it's stable. In the other limit, if its carbon can also become graphite with no barrier, which may be too easy, the precursor alone first goes on depositing at 125 °C in rev-vdW-DF2. Only bare C atoms and chains become graphite, so any other fragments can jam the face, and delay that by over 100 K.", "rev-vdW-DF2": 398.0, "r²SCAN+rVV10": 423.0, "optB88-vdW": 398.0, "RPBE": 373.0}, {"member": "Ni(CH2CHCH2)Cp", "note": "No temperature can be given in rev-vdW-DF2, optB88-vdW and RPBE. With shared crowding, 673 K. Any metal from the precursor by itself grows at this compound face's rates, though it would soon cover the face, so such growth may be false. As the precursor lands, a ligand already lets go of much of its hold on the metal, so its binding includes that, and its first barriers aren't those of the whole molecule. Whether a search finds such a form is partly chance, and can make similar precursors' binding differ by over 2 eV. The precursor's carbon has no sink in the model's main runs, so any that stays shuts the face, and limits the growth by assumption. A lack of deposition by the precursor alone, or a window's upper end, is therefore no sign that it's stable. In the other limit, if its carbon can also become graphite with no barrier, which may be too easy, the precursor alone first goes on depositing at 475 °C in rev-vdW-DF2. Only bare C atoms and chains become graphite, so any other fragments can jam the face, and delay that by over 100 K.", "r²SCAN+rVV10": 873.0}, {"member": "Ni(CO)4", "note": "Perhaps lower in rev-vdW-DF2, r²SCAN+rVV10, optB88-vdW and RPBE. Any metal from the precursor by itself grows at this compound face's rates, though it would soon cover the face, so such growth may be false. The precursor's carbon has no sink in the model's main runs, so any that stays shuts the face, and limits the growth by assumption. A lack of deposition by the precursor alone, or a window's upper end, is therefore no sign that it's stable. In the other limit, if its carbon can also become graphite with no barrier, which may be too easy, the precursor alone first goes on depositing at 50 °C in rev-vdW-DF2. Only bare C atoms and chains become graphite, so any other fragments can jam the face, and delay that by over 100 K.", "rev-vdW-DF2": 323.0, "r²SCAN+rVV10": 323.0, "optB88-vdW": 323.0, "RPBE": 323.0}, {"member": "Ni(EtCp)2", "note": "No temperature can be given in r²SCAN+rVV10 and RPBE. Any metal from the precursor by itself grows at this compound face's rates, though it would soon cover the face, so such growth may be false. At 600 to 625 °C in rev-vdW-DF2 the deposit rises in step with the precursor's dose, though the precursor alone deposits almost nothing. That run has only the shared steps, and may crowd the precursor's own O, N or Si differently, so either result may be false. The precursor's carbon has no sink in the model's main runs, so any that stays shuts the face, and limits the growth by assumption. A lack of deposition by the precursor alone, or a window's upper end, is therefore no sign that it's stable. In the other limit, if its carbon can also become graphite with no barrier, which may be too easy, the precursor alone first goes on depositing at 225 °C in rev-vdW-DF2. Only bare C atoms and chains become graphite, so any other fragments can jam the face, and delay that by over 100 K.", "rev-vdW-DF2": 498.0, "optB88-vdW": 498.0}, {"member": "Ni(Me-amd)2", "note": "Perhaps lower in rev-vdW-DF2, r²SCAN+rVV10, optB88-vdW and RPBE. Any metal from the precursor by itself grows at this compound face's rates, though it would soon cover the face, so such growth may be false. As the precursor lands, a ligand already lets go of much of its hold on the metal, so its binding includes that, and its first barriers aren't those of the whole molecule. Whether a search finds such a form is partly chance, and can make similar precursors' binding differ by over 2 eV. The precursor's carbon has no sink in the model's main runs, so any that stays shuts the face, and limits the growth by assumption. A lack of deposition by the precursor alone, or a window's upper end, is therefore no sign that it's stable. In the other limit, if its carbon can also become graphite with no barrier, which may be too easy, the precursor alone first goes on depositing at 50 °C in rev-vdW-DF2. Only bare C atoms and chains become graphite, so any other fragments can jam the face, and delay that by over 100 K. In rev-vdW-DF2 the equations couldn't be integrated at some temperatures up to 400 °C, which count as giving no growth.", "rev-vdW-DF2": 323.0, "r²SCAN+rVV10": 323.0, "optB88-vdW": 323.0, "RPBE": 323.0}, {"member": "Ni(PF3)4", "note": "None up to 923 K in RPBE. Perhaps lower in r²SCAN+rVV10. Any metal from the precursor by itself grows at this compound face's rates, though it would soon cover the face, so such growth may be false.", "rev-vdW-DF2": 348.0, "r²SCAN+rVV10": 323.0, "optB88-vdW": 348.0}, {"member": "Ni(dmap)2", "note": "No temperature can be given in RPBE. With shared crowding, 323 K. Any metal from the precursor by itself grows at this compound face's rates, though it would soon cover the face, so such growth may be false. The precursor's carbon has no sink in the model's main runs, so any that stays shuts the face, and limits the growth by assumption. A lack of deposition by the precursor alone, or a window's upper end, is therefore no sign that it's stable. In the other limit, if its carbon can also become graphite with no barrier, which may be too easy, the precursor alone first goes on depositing at 425 °C in rev-vdW-DF2. Only bare C atoms and chains become graphite, so any other fragments can jam the face, and delay that by over 100 K.", "rev-vdW-DF2": 698.0, "r²SCAN+rVV10": 748.0, "optB88-vdW": 723.0}, {"member": "Ni(iPr-amd)2", "note": "No temperature can be given in RPBE. Perhaps lower in optB88-vdW. With shared crowding, 323 K. Any metal from the precursor by itself grows at this compound face's rates, though it would soon cover the face, so such growth may be false. The precursor's carbon has no sink in the model's main runs, so any that stays shuts the face, and limits the growth by assumption. A lack of deposition by the precursor alone, or a window's upper end, is therefore no sign that it's stable. In the other limit, if its carbon can also become graphite with no barrier, which may be too easy, the precursor alone first goes on depositing at 200 °C in rev-vdW-DF2. Only bare C atoms and chains become graphite, so any other fragments can jam the face, and delay that by over 100 K.", "rev-vdW-DF2": 473.0, "r²SCAN+rVV10": 548.0, "optB88-vdW": 323.0}, {"member": "Ni(iPr-dad)2", "note": "No temperature can be given in RPBE. With shared crowding, 523 K. Any metal from the precursor by itself grows at this compound face's rates, though it would soon cover the face, so such growth may be false. At 250 to 275 °C in optB88-vdW the deposit rises in step with the precursor's dose, though the precursor alone deposits almost nothing. That run has only the shared steps, and may crowd the precursor's own O, N or Si differently, so either result may be false. The precursor's carbon has no sink in the model's main runs, so any that stays shuts the face, and limits the growth by assumption. A lack of deposition by the precursor alone, or a window's upper end, is therefore no sign that it's stable. In the other limit, if its carbon can also become graphite with no barrier, which may be too easy, the precursor alone first goes on depositing at 225 °C in rev-vdW-DF2. Only bare C atoms and chains become graphite, so any other fragments can jam the face, and delay that by over 100 K.", "rev-vdW-DF2": 498.0, "r²SCAN+rVV10": 548.0, "optB88-vdW": 473.0}, {"member": "Ni(tmeda)Cl2", "note": "With shared crowding, 673 K. Any metal from the precursor by itself grows at this compound face's rates, though it would soon cover the face, so such growth may be false. The precursor's carbon has no sink in the model's main runs, so any that stays shuts the face, and limits the growth by assumption. A lack of deposition by the precursor alone, or a window's upper end, is therefore no sign that it's stable. In the other limit, if its carbon can also become graphite with no barrier, which may be too easy, the precursor alone first goes on depositing at 350 °C in rev-vdW-DF2. Only bare C atoms and chains become graphite, so any other fragments can jam the face, and delay that by over 100 K. NiCl2 leaves as fast as its vapour pressure in the model allows at 350 to 375 °C in r²SCAN+rVV10. That rate is an upper bound, and the pressure can be several powers of ten off, so any etching, onset or end of growth there is unsure. Each functional takes free Ni(tmeda)Cl2 at its own lowest spin, with 0 unpaired electrons in rev-vdW-DF2, but 2 in r²SCAN+rVV10 and 2 in RPBE. On the face they all began from rev-vdW-DF2's spin, so one that favours another may bind it too weakly, by up to several tenths of an eV.", "rev-vdW-DF2": 623.0, "r²SCAN+rVV10": 723.0, "optB88-vdW": 673.0, "RPBE": 848.0}, {"member": "NiCl2", "note": "For this halide the functionals may err downhill. rev-vdW-DF2's enthalpy of NiCl2(g) → Ni(s) + Cl2(g) at 25 °C is 0.29 eV, 63% under CCSD(T)'s 0.78 (which uses the metal's measured sublimation), and optB88-vdW's is near it. So their growth, above all by the precursor alone, may be false or begin too cold. Any metal from the precursor by itself grows at this compound face's rates, though it would soon cover the face, so such growth may be false. In rev-vdW-DF2 NiCl2's dose is over 10,000 times its vapour pressure at 50 to 275 °C, so it would probably just condense there. The model doesn't let it, so any growth there may be false. Near or below the simulated amounts of Cl*, DFT's layers rebuild the face or react, so their saturation is unsure, and a real face may go on reacting.", "rev-vdW-DF2": 448.0, "r²SCAN+rVV10": 923.0, "optB88-vdW": 498.0, "RPBE": 898.0}, {"member": "NiCp(NO)", "note": "No temperature can be given in rev-vdW-DF2, r²SCAN+rVV10, optB88-vdW and RPBE. With shared crowding, 798 K. As the precursor lands, a ligand already lets go of much of its hold on the metal, so its binding includes that, and its first barriers aren't those of the whole molecule. Whether a search finds such a form is partly chance, and can make similar precursors' binding differ by over 2 eV. The precursor's carbon has no sink in the model's main runs, so any that stays shuts the face, and limits the growth by assumption. A lack of deposition by the precursor alone, or a window's upper end, is therefore no sign that it's stable. In the other limit, if its carbon can also become graphite with no barrier, which may be too easy, the precursor alone first goes on depositing at 475 °C in rev-vdW-DF2. Only bare C atoms and chains become graphite, so any other fragments can jam the face, and delay that by over 100 K."}, {"member": "NiCp2", "note": "No temperature can be given in rev-vdW-DF2, r²SCAN+rVV10, optB88-vdW and RPBE. With shared crowding, 798 K. The precursor's carbon has no sink in the model's main runs, so any that stays shuts the face, and limits the growth by assumption. A lack of deposition by the precursor alone, or a window's upper end, is therefore no sign that it's stable. In the other limit, if its carbon can also become graphite with no barrier, which may be too easy, the precursor alone first goes on depositing at 450 °C in rev-vdW-DF2. Only bare C atoms and chains become graphite, so any other fragments can jam the face, and delay that by over 100 K."}], "agreement": {"margin": 25.0, "all methods but RPBE": {"on_each_member's_sign": {"agree": 10, "disagree": 0}, "on_each_pair's_order": {"agree": 29, "disagree": 4, "too_close_to_tell": 12}}, "all methods": {"on_each_member's_sign": {"agree": 10, "disagree": 0}, "on_each_pair's_order": {"agree": 29, "disagree": 4, "too_close_to_tell": 12}}, "r²SCAN+rVV10 against rev-vdW-DF2": {"on_each_member's_sign": {"agree": 9, "disagree": 0}, "on_each_pair's_order": {"agree": 27, "disagree": 3, "too_close_to_tell": 6}, "mean_difference": 83.3, "mean_absolute_difference_as_percent_of_the_mean_size": 19.4, "mean_absolute_difference_in_changes_between_members_as_percent_of_their_mean_size": 89.2}, "optB88-vdW against rev-vdW-DF2": {"on_each_member's_sign": {"agree": 10, "disagree": 0}, "on_each_pair's_order": {"agree": 32, "disagree": 1, "too_close_to_tell": 12}, "mean_difference": -5.0, "mean_absolute_difference_as_percent_of_the_mean_size": 6.5, "mean_absolute_difference_in_changes_between_members_as_percent_of_their_mean_size": 37.4}, "RPBE against rev-vdW-DF2": {"on_each_member's_sign": {"agree": 5, "disagree": 0}, "on_each_pair's_order": {"agree": 8, "disagree": 1, "too_close_to_tell": 1}, "mean_difference": 130.0, "mean_absolute_difference_as_percent_of_the_mean_size": 33.1, "mean_absolute_difference_in_changes_between_members_as_percent_of_their_mean_size": 162.1}}}, {"quantity": "the lowest temperature at which one dose of the precursor by itself leaves a C atom a nm² in broken ligands, in K", "methods_and_checks": ["Our own mean-field simulations of thermal ALD on one face of the film, every 25 °C from 50 to 650 °C, with rate constants from plane-wave DFT: rev-vdW-DF2's structures and vibrations, and each functional's single points. Doses are 10 Pa of the precursor for 2 s and 100 Pa of each co-reactant for 10 s. optB88-vdW is close kin to rev-vdW-DF2, and RPBE has no dispersion, which can give a molecule a false barrier to landing. The model has only the film's own surface and buries free carbon only where a quantity says so, so it can miss the decomposition that ends a real window. It assumes that by-products never return, so that an uphill cycle can run, that a dose of Si or B limits itself, and that just one layer of a compound film can react in a cycle, and mixes freely. It also assumes that H and a co-reactant's own species don't crowd the precursor's, though in DFT's layers they do. Many windows rest on that, so a note gives rev-vdW-DF2's value with shared crowding where it differs. Each cycle has its own list of steps, whose choice can change a carbon-bearing precursor's growth hundreds of times, and decide whether there is any. A full layer can jam, since a step's products need their whole size in it, which can give a false lack of growth. Growth can be very sensitive to those sizes: making one residue 7% smaller cut one cycle's a hundredfold, and giving fragments that differ only in H their own sizes, in place of one, moved some onsets by over 200 K, in several functionals alike. Growth counts as the film's where it's near its composition, the precursor doesn't go on depositing with its residues, and no one foreign solid stays favoured, with over one atom a nm² of its foreign elements on the face, through all the doses (in unlimited growth, the precursor's) of the last cycle, or of most of the last ones where they swing. One usually is after some dose, so a real film may be impure. Growth doesn't count as self-limited where a longer dose of the precursor, or of a co-reactant with Al or Zn, was found to raise the deposit steeply, to several layers. All four functionals put every checked deposition from a halide, a carbonyl or RuO4 too far uphill, by about half of its enthalpy's mean size, so a lack of growth, or etching, may be false even where they agree. This model missed our pass mark against published processes (70% of each outcome right, and temperatures within 50 K, better than guessing their median and 75% in order). So did an earlier version, whose cases guided its changes. It ran at its own doses, on flat faces, and is fitted to no case, but wasn't built blind to any. Growth counted, self-limited or not, at any temperature that the paper tried, unless one foreign solid stayed favoured. The figures are rev-vdW-DF2's. Its new cases are too few for a pass. Of 6 processes that grew the metal, it grew it in 3, but all of those are just old cases with one more dose. In 6 that grew an oxide or a nitride, it grew no metal, but nothing else either. For 7 precursors, its temperatures of decomposition were a mean 219 K from the published ones (42% of the absolute temperature; +162 K with its sign), or 120 K (23%; +40 K) if their carbon can become graphite, against 85 K for guessing their median. Many of the published ones are only upper bounds, and one is disputed. On the old cases, which are no test of the changes, it grew the metal in 19 of the 24 that did (RPBE in 4, and rev-vdW-DF2 in 2 if every adsorbate crowds every other), and wrongly in 3 of the 11 that didn't. It was off by 78 K (16%; +58 K) in 18 lowest reported temperatures of growth, against 47 K for guessing, and by 267 K (50%; +255 K) in 8 of decomposition, or 126 K (24%; +37 K) with graphite, against 86 K. Temperatures outside 50 to 650 °C count as those ends, and without graphite 9 of the 15 precursors didn't decompose below 650 °C. Most of the processes that grew the metal burn the ligands of Ru, Rh or Ir, and none confirms the model's growth from a chloride, or of a silicide or an aluminide. The model also missed our pass mark on published processes for Co, Cu, Ni, Pt, W and four nitrides, with no silicide or aluminide among them. They were listed beforehand, but the model was then changed after runs on closely related cycles, and a few weren't calculated. In rev-vdW-DF2 it grew the metal in 13 of 15 that did (7 if every adsorbate crowds every other, and 4 in RPBE), though two of those were only a Cu precursor's own decomposition. The count stayed at 13 until more of nitrogen's steps were added, which made it 14, but that came after these results had been seen, so the gain is no test. It grew the metal in just 2 of 12 more that had been set aside as poorer tests. It grew a conducting nitride in 2 of 10 that did, and only from 450 °C. Of 28 that gave an oxide, another nitride or nothing, it wrongly grew the conductor in 11 (4 with that crowding), and nothing in 14. With O₂ or O₃ as the only co-reactant, all 12 processes of Co, Cu, Ni and W really gave oxides, but it gave the metal in 7. It was off by a mean 122 K (23% of the absolute temperature; +89 K with its sign) in 11 lowest reported temperatures of growth, most of all on the nitrides, against 79 K for guessing their median. In 11 temperatures of decomposition, many only bounds and none on Cu or Ni, it was off by 264 K (51%; +264 K), or 135 K (26%; +84 K) with graphite, against 66 K. Those figures count as 650 °C the 2 that didn't grow below that, and the 7 that didn't decompose (1 with graphite)."], "members": [{"member": "Ni(CH2CHCH2)2", "note": "Perhaps lower in rev-vdW-DF2, r²SCAN+rVV10, optB88-vdW and RPBE. Any metal from the precursor by itself grows at this compound face's rates, though it would soon cover the face, so such growth may be false. As the precursor lands, a ligand already lets go of much of its hold on the metal, so its binding includes that, and its first barriers aren't those of the whole molecule. Whether a search finds such a form is partly chance, and can make similar precursors' binding differ by over 2 eV. The precursor's carbon has no sink in the model's main runs, so any that stays shuts the face, and limits the growth by assumption. A lack of deposition by the precursor alone, or a window's upper end, is therefore no sign that it's stable. In the other limit, if its carbon can also become graphite with no barrier, which may be too easy, the precursor alone first goes on depositing at 125 °C in rev-vdW-DF2. Only bare C atoms and chains become graphite, so any other fragments can jam the face, and delay that by over 100 K.", "rev-vdW-DF2": 323.0, "r²SCAN+rVV10": 323.0, "optB88-vdW": 323.0, "RPBE": 323.0}, {"member": "Ni(CH2CHCH2)Cp", "note": "Perhaps lower in rev-vdW-DF2, r²SCAN+rVV10, optB88-vdW and RPBE. Any metal from the precursor by itself grows at this compound face's rates, though it would soon cover the face, so such growth may be false. As the precursor lands, a ligand already lets go of much of its hold on the metal, so its binding includes that, and its first barriers aren't those of the whole molecule. Whether a search finds such a form is partly chance, and can make similar precursors' binding differ by over 2 eV. The precursor's carbon has no sink in the model's main runs, so any that stays shuts the face, and limits the growth by assumption. A lack of deposition by the precursor alone, or a window's upper end, is therefore no sign that it's stable. In the other limit, if its carbon can also become graphite with no barrier, which may be too easy, the precursor alone first goes on depositing at 475 °C in rev-vdW-DF2. Only bare C atoms and chains become graphite, so any other fragments can jam the face, and delay that by over 100 K.", "rev-vdW-DF2": 323.0, "r²SCAN+rVV10": 323.0, "optB88-vdW": 323.0, "RPBE": 323.0}, {"member": "Ni(CO)4", "note": "None up to 923 K in rev-vdW-DF2, r²SCAN+rVV10, optB88-vdW and RPBE. Any metal from the precursor by itself grows at this compound face's rates, though it would soon cover the face, so such growth may be false. The precursor's carbon has no sink in the model's main runs, so any that stays shuts the face, and limits the growth by assumption. A lack of deposition by the precursor alone, or a window's upper end, is therefore no sign that it's stable. In the other limit, if its carbon can also become graphite with no barrier, which may be too easy, the precursor alone first goes on depositing at 50 °C in rev-vdW-DF2. Only bare C atoms and chains become graphite, so any other fragments can jam the face, and delay that by over 100 K."}, {"member": "Ni(EtCp)2", "note": "None up to 923 K in RPBE. Perhaps lower in rev-vdW-DF2, r²SCAN+rVV10 and optB88-vdW. Any metal from the precursor by itself grows at this compound face's rates, though it would soon cover the face, so such growth may be false. At 600 to 625 °C in rev-vdW-DF2 the deposit rises in step with the precursor's dose, though the precursor alone deposits almost nothing. That run has only the shared steps, and may crowd the precursor's own O, N or Si differently, so either result may be false. The precursor's carbon has no sink in the model's main runs, so any that stays shuts the face, and limits the growth by assumption. A lack of deposition by the precursor alone, or a window's upper end, is therefore no sign that it's stable. In the other limit, if its carbon can also become graphite with no barrier, which may be too easy, the precursor alone first goes on depositing at 225 °C in rev-vdW-DF2. Only bare C atoms and chains become graphite, so any other fragments can jam the face, and delay that by over 100 K.", "rev-vdW-DF2": 323.0, "r²SCAN+rVV10": 323.0, "optB88-vdW": 323.0}, {"member": "Ni(Me-amd)2", "note": "Perhaps lower in rev-vdW-DF2, r²SCAN+rVV10, optB88-vdW and RPBE. Any metal from the precursor by itself grows at this compound face's rates, though it would soon cover the face, so such growth may be false. As the precursor lands, a ligand already lets go of much of its hold on the metal, so its binding includes that, and its first barriers aren't those of the whole molecule. Whether a search finds such a form is partly chance, and can make similar precursors' binding differ by over 2 eV. The precursor's carbon has no sink in the model's main runs, so any that stays shuts the face, and limits the growth by assumption. A lack of deposition by the precursor alone, or a window's upper end, is therefore no sign that it's stable. In the other limit, if its carbon can also become graphite with no barrier, which may be too easy, the precursor alone first goes on depositing at 50 °C in rev-vdW-DF2. Only bare C atoms and chains become graphite, so any other fragments can jam the face, and delay that by over 100 K. In rev-vdW-DF2 the equations couldn't be integrated at some temperatures up to 400 °C, which count as giving no growth.", "rev-vdW-DF2": 323.0, "r²SCAN+rVV10": 323.0, "optB88-vdW": 323.0, "RPBE": 323.0}, {"member": "Ni(dmap)2", "note": "None up to 923 K in RPBE. Perhaps lower in rev-vdW-DF2, r²SCAN+rVV10 and optB88-vdW. With shared crowding, 373 K. Any metal from the precursor by itself grows at this compound face's rates, though it would soon cover the face, so such growth may be false. The precursor's carbon has no sink in the model's main runs, so any that stays shuts the face, and limits the growth by assumption. A lack of deposition by the precursor alone, or a window's upper end, is therefore no sign that it's stable. In the other limit, if its carbon can also become graphite with no barrier, which may be too easy, the precursor alone first goes on depositing at 425 °C in rev-vdW-DF2. Only bare C atoms and chains become graphite, so any other fragments can jam the face, and delay that by over 100 K.", "rev-vdW-DF2": 323.0, "r²SCAN+rVV10": 323.0, "optB88-vdW": 323.0}, {"member": "Ni(iPr-amd)2", "note": "None up to 923 K in RPBE. Perhaps lower in rev-vdW-DF2, r²SCAN+rVV10 and optB88-vdW. Any metal from the precursor by itself grows at this compound face's rates, though it would soon cover the face, so such growth may be false. The precursor's carbon has no sink in the model's main runs, so any that stays shuts the face, and limits the growth by assumption. A lack of deposition by the precursor alone, or a window's upper end, is therefore no sign that it's stable. In the other limit, if its carbon can also become graphite with no barrier, which may be too easy, the precursor alone first goes on depositing at 200 °C in rev-vdW-DF2. Only bare C atoms and chains become graphite, so any other fragments can jam the face, and delay that by over 100 K.", "rev-vdW-DF2": 323.0, "r²SCAN+rVV10": 323.0, "optB88-vdW": 323.0}, {"member": "Ni(iPr-dad)2", "note": "None up to 923 K in RPBE. Perhaps lower in rev-vdW-DF2. Any metal from the precursor by itself grows at this compound face's rates, though it would soon cover the face, so such growth may be false. At 250 to 275 °C in optB88-vdW the deposit rises in step with the precursor's dose, though the precursor alone deposits almost nothing. That run has only the shared steps, and may crowd the precursor's own O, N or Si differently, so either result may be false. The precursor's carbon has no sink in the model's main runs, so any that stays shuts the face, and limits the growth by assumption. A lack of deposition by the precursor alone, or a window's upper end, is therefore no sign that it's stable. In the other limit, if its carbon can also become graphite with no barrier, which may be too easy, the precursor alone first goes on depositing at 225 °C in rev-vdW-DF2. Only bare C atoms and chains become graphite, so any other fragments can jam the face, and delay that by over 100 K.", "rev-vdW-DF2": 323.0, "r²SCAN+rVV10": 348.0, "optB88-vdW": 348.0}, {"member": "Ni(tmeda)Cl2", "note": "None up to 923 K in RPBE. With shared crowding, 698 K. Any metal from the precursor by itself grows at this compound face's rates, though it would soon cover the face, so such growth may be false. The precursor's carbon has no sink in the model's main runs, so any that stays shuts the face, and limits the growth by assumption. A lack of deposition by the precursor alone, or a window's upper end, is therefore no sign that it's stable. In the other limit, if its carbon can also become graphite with no barrier, which may be too easy, the precursor alone first goes on depositing at 350 °C in rev-vdW-DF2. Only bare C atoms and chains become graphite, so any other fragments can jam the face, and delay that by over 100 K. NiCl2 leaves as fast as its vapour pressure in the model allows at 350 to 375 °C in r²SCAN+rVV10. That rate is an upper bound, and the pressure can be several powers of ten off, so any etching, onset or end of growth there is unsure. Each functional takes free Ni(tmeda)Cl2 at its own lowest spin, with 0 unpaired electrons in rev-vdW-DF2, but 2 in r²SCAN+rVV10 and 2 in RPBE. On the face they all began from rev-vdW-DF2's spin, so one that favours another may bind it too weakly, by up to several tenths of an eV.", "rev-vdW-DF2": 598.0, "r²SCAN+rVV10": 598.0, "optB88-vdW": 648.0}, {"member": "NiCp(NO)", "note": "With shared crowding, 473 K. As the precursor lands, a ligand already lets go of much of its hold on the metal, so its binding includes that, and its first barriers aren't those of the whole molecule. Whether a search finds such a form is partly chance, and can make similar precursors' binding differ by over 2 eV. The precursor's carbon has no sink in the model's main runs, so any that stays shuts the face, and limits the growth by assumption. A lack of deposition by the precursor alone, or a window's upper end, is therefore no sign that it's stable. In the other limit, if its carbon can also become graphite with no barrier, which may be too easy, the precursor alone first goes on depositing at 475 °C in rev-vdW-DF2. Only bare C atoms and chains become graphite, so any other fragments can jam the face, and delay that by over 100 K.", "rev-vdW-DF2": 398.0, "r²SCAN+rVV10": 423.0, "optB88-vdW": 373.0, "RPBE": 373.0}, {"member": "NiCp2", "note": "None up to 923 K in RPBE. Perhaps lower in rev-vdW-DF2, r²SCAN+rVV10 and optB88-vdW. With shared crowding, 373 K. The precursor's carbon has no sink in the model's main runs, so any that stays shuts the face, and limits the growth by assumption. A lack of deposition by the precursor alone, or a window's upper end, is therefore no sign that it's stable. In the other limit, if its carbon can also become graphite with no barrier, which may be too easy, the precursor alone first goes on depositing at 450 °C in rev-vdW-DF2. Only bare C atoms and chains become graphite, so any other fragments can jam the face, and delay that by over 100 K.", "rev-vdW-DF2": 323.0, "r²SCAN+rVV10": 323.0, "optB88-vdW": 323.0}], "agreement": {"margin": 25.0, "all methods but RPBE": {"on_each_member's_sign": {"agree": 10, "disagree": 0}, "on_each_pair's_order": {"agree": 16, "disagree": 0, "too_close_to_tell": 29}}, "all methods": {"on_each_member's_sign": {"agree": 10, "disagree": 0}, "on_each_pair's_order": {"agree": 16, "disagree": 0, "too_close_to_tell": 29}}, "r²SCAN+rVV10 against rev-vdW-DF2": {"on_each_member's_sign": {"agree": 10, "disagree": 0}, "on_each_pair's_order": {"agree": 17, "disagree": 0, "too_close_to_tell": 28}, "mean_difference": 5.0, "mean_absolute_difference_as_percent_of_the_mean_size": 1.4, "mean_absolute_difference_in_changes_between_members_as_percent_of_their_mean_size": 13.3}, "optB88-vdW against rev-vdW-DF2": {"on_each_member's_sign": {"agree": 10, "disagree": 0}, "on_each_pair's_order": {"agree": 16, "disagree": 0, "too_close_to_tell": 29}, "mean_difference": 5.0, "mean_absolute_difference_as_percent_of_the_mean_size": 2.8, "mean_absolute_difference_in_changes_between_members_as_percent_of_their_mean_size": 28.3}, "RPBE against rev-vdW-DF2": {"on_each_member's_sign": {"agree": 4, "disagree": 0}, "on_each_pair's_order": {"agree": 3, "disagree": 0, "too_close_to_tell": 3}, "mean_difference": -6.25, "mean_absolute_difference_as_percent_of_the_mean_size": 1.8, "mean_absolute_difference_in_changes_between_members_as_percent_of_their_mean_size": 33.3}}}, {"quantity": "the lowest temperature at which the precursor by itself goes on depositing if its carbon can also become graphite with no barrier, in K", "methods_and_checks": ["Our own mean-field simulations of thermal ALD on one face of the film, every 25 °C from 50 to 650 °C, with rate constants from plane-wave DFT: rev-vdW-DF2's structures and vibrations, and each functional's single points. Doses are 10 Pa of the precursor for 2 s and 100 Pa of each co-reactant for 10 s. optB88-vdW is close kin to rev-vdW-DF2, and RPBE has no dispersion, which can give a molecule a false barrier to landing. The model has only the film's own surface and buries free carbon only where a quantity says so, so it can miss the decomposition that ends a real window. It assumes that by-products never return, so that an uphill cycle can run, that a dose of Si or B limits itself, and that just one layer of a compound film can react in a cycle, and mixes freely. It also assumes that H and a co-reactant's own species don't crowd the precursor's, though in DFT's layers they do. Many windows rest on that, so a note gives rev-vdW-DF2's value with shared crowding where it differs. Each cycle has its own list of steps, whose choice can change a carbon-bearing precursor's growth hundreds of times, and decide whether there is any. A full layer can jam, since a step's products need their whole size in it, which can give a false lack of growth. Growth can be very sensitive to those sizes: making one residue 7% smaller cut one cycle's a hundredfold, and giving fragments that differ only in H their own sizes, in place of one, moved some onsets by over 200 K, in several functionals alike. Growth counts as the film's where it's near its composition, the precursor doesn't go on depositing with its residues, and no one foreign solid stays favoured, with over one atom a nm² of its foreign elements on the face, through all the doses (in unlimited growth, the precursor's) of the last cycle, or of most of the last ones where they swing. One usually is after some dose, so a real film may be impure. Growth doesn't count as self-limited where a longer dose of the precursor, or of a co-reactant with Al or Zn, was found to raise the deposit steeply, to several layers. All four functionals put every checked deposition from a halide, a carbonyl or RuO4 too far uphill, by about half of its enthalpy's mean size, so a lack of growth, or etching, may be false even where they agree. This model missed our pass mark against published processes (70% of each outcome right, and temperatures within 50 K, better than guessing their median and 75% in order). So did an earlier version, whose cases guided its changes. It ran at its own doses, on flat faces, and is fitted to no case, but wasn't built blind to any. Growth counted, self-limited or not, at any temperature that the paper tried, unless one foreign solid stayed favoured. The figures are rev-vdW-DF2's. Its new cases are too few for a pass. Of 6 processes that grew the metal, it grew it in 3, but all of those are just old cases with one more dose. In 6 that grew an oxide or a nitride, it grew no metal, but nothing else either. For 7 precursors, its temperatures of decomposition were a mean 219 K from the published ones (42% of the absolute temperature; +162 K with its sign), or 120 K (23%; +40 K) if their carbon can become graphite, against 85 K for guessing their median. Many of the published ones are only upper bounds, and one is disputed. On the old cases, which are no test of the changes, it grew the metal in 19 of the 24 that did (RPBE in 4, and rev-vdW-DF2 in 2 if every adsorbate crowds every other), and wrongly in 3 of the 11 that didn't. It was off by 78 K (16%; +58 K) in 18 lowest reported temperatures of growth, against 47 K for guessing, and by 267 K (50%; +255 K) in 8 of decomposition, or 126 K (24%; +37 K) with graphite, against 86 K. Temperatures outside 50 to 650 °C count as those ends, and without graphite 9 of the 15 precursors didn't decompose below 650 °C. Most of the processes that grew the metal burn the ligands of Ru, Rh or Ir, and none confirms the model's growth from a chloride, or of a silicide or an aluminide. The model also missed our pass mark on published processes for Co, Cu, Ni, Pt, W and four nitrides, with no silicide or aluminide among them. They were listed beforehand, but the model was then changed after runs on closely related cycles, and a few weren't calculated. In rev-vdW-DF2 it grew the metal in 13 of 15 that did (7 if every adsorbate crowds every other, and 4 in RPBE), though two of those were only a Cu precursor's own decomposition. The count stayed at 13 until more of nitrogen's steps were added, which made it 14, but that came after these results had been seen, so the gain is no test. It grew the metal in just 2 of 12 more that had been set aside as poorer tests. It grew a conducting nitride in 2 of 10 that did, and only from 450 °C. Of 28 that gave an oxide, another nitride or nothing, it wrongly grew the conductor in 11 (4 with that crowding), and nothing in 14. With O₂ or O₃ as the only co-reactant, all 12 processes of Co, Cu, Ni and W really gave oxides, but it gave the metal in 7. It was off by a mean 122 K (23% of the absolute temperature; +89 K with its sign) in 11 lowest reported temperatures of growth, most of all on the nitrides, against 79 K for guessing their median. In 11 temperatures of decomposition, many only bounds and none on Cu or Ni, it was off by 264 K (51%; +264 K), or 135 K (26%; +84 K) with graphite, against 66 K. Those figures count as 650 °C the 2 that didn't grow below that, and the 7 that didn't decompose (1 with graphite)."], "members": [{"member": "Ni(CH2CHCH2)2", "note": "With shared crowding, 323 K. Any metal from the precursor by itself grows at this compound face's rates, though it would soon cover the face, so such growth may be false. As the precursor lands, a ligand already lets go of much of its hold on the metal, so its binding includes that, and its first barriers aren't those of the whole molecule. Whether a search finds such a form is partly chance, and can make similar precursors' binding differ by over 2 eV. The precursor's carbon has no sink in the model's main runs, so any that stays shuts the face, and limits the growth by assumption. A lack of deposition by the precursor alone, or a window's upper end, is therefore no sign that it's stable. In the other limit, if its carbon can also become graphite with no barrier, which may be too easy, the precursor alone first goes on depositing at 125 °C in rev-vdW-DF2. Only bare C atoms and chains become graphite, so any other fragments can jam the face, and delay that by over 100 K.", "rev-vdW-DF2": 398.0, "r²SCAN+rVV10": 423.0, "optB88-vdW": 398.0, "RPBE": 373.0}, {"member": "Ni(CH2CHCH2)Cp", "note": "With shared crowding, 673 K. Any metal from the precursor by itself grows at this compound face's rates, though it would soon cover the face, so such growth may be false. As the precursor lands, a ligand already lets go of much of its hold on the metal, so its binding includes that, and its first barriers aren't those of the whole molecule. Whether a search finds such a form is partly chance, and can make similar precursors' binding differ by over 2 eV. The precursor's carbon has no sink in the model's main runs, so any that stays shuts the face, and limits the growth by assumption. A lack of deposition by the precursor alone, or a window's upper end, is therefore no sign that it's stable. In the other limit, if its carbon can also become graphite with no barrier, which may be too easy, the precursor alone first goes on depositing at 475 °C in rev-vdW-DF2. Only bare C atoms and chains become graphite, so any other fragments can jam the face, and delay that by over 100 K.", "rev-vdW-DF2": 748.0, "r²SCAN+rVV10": 773.0, "optB88-vdW": 748.0, "RPBE": 748.0}, {"member": "Ni(CO)4", "note": "Perhaps lower in rev-vdW-DF2, r²SCAN+rVV10, optB88-vdW and RPBE. Any metal from the precursor by itself grows at this compound face's rates, though it would soon cover the face, so such growth may be false. The precursor's carbon has no sink in the model's main runs, so any that stays shuts the face, and limits the growth by assumption. A lack of deposition by the precursor alone, or a window's upper end, is therefore no sign that it's stable. In the other limit, if its carbon can also become graphite with no barrier, which may be too easy, the precursor alone first goes on depositing at 50 °C in rev-vdW-DF2. Only bare C atoms and chains become graphite, so any other fragments can jam the face, and delay that by over 100 K.", "rev-vdW-DF2": 323.0, "r²SCAN+rVV10": 323.0, "optB88-vdW": 323.0, "RPBE": 323.0}, {"member": "Ni(EtCp)2", "note": "No temperature can be given in RPBE. Any metal from the precursor by itself grows at this compound face's rates, though it would soon cover the face, so such growth may be false. At 600 to 625 °C in rev-vdW-DF2 the deposit rises in step with the precursor's dose, though the precursor alone deposits almost nothing. That run has only the shared steps, and may crowd the precursor's own O, N or Si differently, so either result may be false. The precursor's carbon has no sink in the model's main runs, so any that stays shuts the face, and limits the growth by assumption. A lack of deposition by the precursor alone, or a window's upper end, is therefore no sign that it's stable. In the other limit, if its carbon can also become graphite with no barrier, which may be too easy, the precursor alone first goes on depositing at 225 °C in rev-vdW-DF2. Only bare C atoms and chains become graphite, so any other fragments can jam the face, and delay that by over 100 K.", "rev-vdW-DF2": 498.0, "r²SCAN+rVV10": 748.0, "optB88-vdW": 498.0}, {"member": "Ni(Me-amd)2", "note": "Perhaps lower in rev-vdW-DF2, r²SCAN+rVV10, optB88-vdW and RPBE. Any metal from the precursor by itself grows at this compound face's rates, though it would soon cover the face, so such growth may be false. As the precursor lands, a ligand already lets go of much of its hold on the metal, so its binding includes that, and its first barriers aren't those of the whole molecule. Whether a search finds such a form is partly chance, and can make similar precursors' binding differ by over 2 eV. The precursor's carbon has no sink in the model's main runs, so any that stays shuts the face, and limits the growth by assumption. A lack of deposition by the precursor alone, or a window's upper end, is therefore no sign that it's stable. In the other limit, if its carbon can also become graphite with no barrier, which may be too easy, the precursor alone first goes on depositing at 50 °C in rev-vdW-DF2. Only bare C atoms and chains become graphite, so any other fragments can jam the face, and delay that by over 100 K. In rev-vdW-DF2 the equations couldn't be integrated at some temperatures up to 400 °C, which count as giving no growth.", "rev-vdW-DF2": 323.0, "r²SCAN+rVV10": 323.0, "optB88-vdW": 323.0, "RPBE": 323.0}, {"member": "Ni(dmap)2", "note": "With shared crowding, 323 K. Any metal from the precursor by itself grows at this compound face's rates, though it would soon cover the face, so such growth may be false. The precursor's carbon has no sink in the model's main runs, so any that stays shuts the face, and limits the growth by assumption. A lack of deposition by the precursor alone, or a window's upper end, is therefore no sign that it's stable. In the other limit, if its carbon can also become graphite with no barrier, which may be too easy, the precursor alone first goes on depositing at 425 °C in rev-vdW-DF2. Only bare C atoms and chains become graphite, so any other fragments can jam the face, and delay that by over 100 K.", "rev-vdW-DF2": 698.0, "r²SCAN+rVV10": 748.0, "optB88-vdW": 698.0, "RPBE": 923.0}, {"member": "Ni(iPr-amd)2", "note": "No temperature can be given in RPBE. Perhaps lower in optB88-vdW. With shared crowding, 323 K. Any metal from the precursor by itself grows at this compound face's rates, though it would soon cover the face, so such growth may be false. The precursor's carbon has no sink in the model's main runs, so any that stays shuts the face, and limits the growth by assumption. A lack of deposition by the precursor alone, or a window's upper end, is therefore no sign that it's stable. In the other limit, if its carbon can also become graphite with no barrier, which may be too easy, the precursor alone first goes on depositing at 200 °C in rev-vdW-DF2. Only bare C atoms and chains become graphite, so any other fragments can jam the face, and delay that by over 100 K.", "rev-vdW-DF2": 473.0, "r²SCAN+rVV10": 548.0, "optB88-vdW": 323.0}, {"member": "Ni(iPr-dad)2", "note": "No temperature can be given in RPBE. Any metal from the precursor by itself grows at this compound face's rates, though it would soon cover the face, so such growth may be false. At 250 to 275 °C in optB88-vdW the deposit rises in step with the precursor's dose, though the precursor alone deposits almost nothing. That run has only the shared steps, and may crowd the precursor's own O, N or Si differently, so either result may be false. The precursor's carbon has no sink in the model's main runs, so any that stays shuts the face, and limits the growth by assumption. A lack of deposition by the precursor alone, or a window's upper end, is therefore no sign that it's stable. In the other limit, if its carbon can also become graphite with no barrier, which may be too easy, the precursor alone first goes on depositing at 225 °C in rev-vdW-DF2. Only bare C atoms and chains become graphite, so any other fragments can jam the face, and delay that by over 100 K.", "rev-vdW-DF2": 498.0, "r²SCAN+rVV10": 523.0, "optB88-vdW": 473.0}, {"member": "Ni(tmeda)Cl2", "note": "With shared crowding, 673 K. Any metal from the precursor by itself grows at this compound face's rates, though it would soon cover the face, so such growth may be false. The precursor's carbon has no sink in the model's main runs, so any that stays shuts the face, and limits the growth by assumption. A lack of deposition by the precursor alone, or a window's upper end, is therefore no sign that it's stable. In the other limit, if its carbon can also become graphite with no barrier, which may be too easy, the precursor alone first goes on depositing at 350 °C in rev-vdW-DF2. Only bare C atoms and chains become graphite, so any other fragments can jam the face, and delay that by over 100 K. NiCl2 leaves as fast as its vapour pressure in the model allows at 350 to 375 °C in r²SCAN+rVV10. That rate is an upper bound, and the pressure can be several powers of ten off, so any etching, onset or end of growth there is unsure. Each functional takes free Ni(tmeda)Cl2 at its own lowest spin, with 0 unpaired electrons in rev-vdW-DF2, but 2 in r²SCAN+rVV10 and 2 in RPBE. On the face they all began from rev-vdW-DF2's spin, so one that favours another may bind it too weakly, by up to several tenths of an eV.", "rev-vdW-DF2": 623.0, "r²SCAN+rVV10": 723.0, "optB88-vdW": 673.0, "RPBE": 848.0}, {"member": "NiCp(NO)", "note": "With shared crowding, 723 K. As the precursor lands, a ligand already lets go of much of its hold on the metal, so its binding includes that, and its first barriers aren't those of the whole molecule. Whether a search finds such a form is partly chance, and can make similar precursors' binding differ by over 2 eV. The precursor's carbon has no sink in the model's main runs, so any that stays shuts the face, and limits the growth by assumption. A lack of deposition by the precursor alone, or a window's upper end, is therefore no sign that it's stable. In the other limit, if its carbon can also become graphite with no barrier, which may be too easy, the precursor alone first goes on depositing at 475 °C in rev-vdW-DF2. Only bare C atoms and chains become graphite, so any other fragments can jam the face, and delay that by over 100 K.", "rev-vdW-DF2": 748.0, "r²SCAN+rVV10": 748.0, "optB88-vdW": 748.0, "RPBE": 698.0}, {"member": "NiCp2", "note": "No temperature can be given in RPBE. With shared crowding, 748 K. The precursor's carbon has no sink in the model's main runs, so any that stays shuts the face, and limits the growth by assumption. A lack of deposition by the precursor alone, or a window's upper end, is therefore no sign that it's stable. In the other limit, if its carbon can also become graphite with no barrier, which may be too easy, the precursor alone first goes on depositing at 450 °C in rev-vdW-DF2. Only bare C atoms and chains become graphite, so any other fragments can jam the face, and delay that by over 100 K.", "rev-vdW-DF2": 723.0, "r²SCAN+rVV10": 748.0, "optB88-vdW": 723.0}], "agreement": {"margin": 25.0, "all methods but RPBE": {"on_each_member's_sign": {"agree": 11, "disagree": 0}, "on_each_pair's_order": {"agree": 34, "disagree": 1, "too_close_to_tell": 20}}, "all methods": {"on_each_member's_sign": {"agree": 11, "disagree": 0}, "on_each_pair's_order": {"agree": 33, "disagree": 5, "too_close_to_tell": 17}}, "r²SCAN+rVV10 against rev-vdW-DF2": {"on_each_member's_sign": {"agree": 11, "disagree": 0}, "on_each_pair's_order": {"agree": 37, "disagree": 0, "too_close_to_tell": 18}, "mean_difference": 52.3, "mean_absolute_difference_as_percent_of_the_mean_size": 9.5, "mean_absolute_difference_in_changes_between_members_as_percent_of_their_mean_size": 35.8}, "optB88-vdW against rev-vdW-DF2": {"on_each_member's_sign": {"agree": 11, "disagree": 0}, "on_each_pair's_order": {"agree": 43, "disagree": 1, "too_close_to_tell": 11}, "mean_difference": -11.4, "mean_absolute_difference_as_percent_of_the_mean_size": 3.7, "mean_absolute_difference_in_changes_between_members_as_percent_of_their_mean_size": 20.5}, "RPBE against rev-vdW-DF2": {"on_each_member's_sign": {"agree": 7, "disagree": 0}, "on_each_pair's_order": {"agree": 15, "disagree": 4, "too_close_to_tell": 2}, "mean_difference": 53.6, "mean_absolute_difference_as_percent_of_the_mean_size": 13.6, "mean_absolute_difference_in_changes_between_members_as_percent_of_their_mean_size": 54.6}}}, {"quantity": "the width of the film's window of self-limited growth up to 400 °C, in K (25 for each temperature in it)", "methods_and_checks": ["Our own mean-field simulations of thermal ALD on one face of the film, every 25 °C from 50 to 650 °C, with rate constants from plane-wave DFT: rev-vdW-DF2's structures and vibrations, and each functional's single points. Doses are 10 Pa of the precursor for 2 s and 100 Pa of each co-reactant for 10 s. optB88-vdW is close kin to rev-vdW-DF2, and RPBE has no dispersion, which can give a molecule a false barrier to landing. The model has only the film's own surface and buries free carbon only where a quantity says so, so it can miss the decomposition that ends a real window. It assumes that by-products never return, so that an uphill cycle can run, that a dose of Si or B limits itself, and that just one layer of a compound film can react in a cycle, and mixes freely. It also assumes that H and a co-reactant's own species don't crowd the precursor's, though in DFT's layers they do. Many windows rest on that, so a note gives rev-vdW-DF2's value with shared crowding where it differs. Each cycle has its own list of steps, whose choice can change a carbon-bearing precursor's growth hundreds of times, and decide whether there is any. A full layer can jam, since a step's products need their whole size in it, which can give a false lack of growth. Growth can be very sensitive to those sizes: making one residue 7% smaller cut one cycle's a hundredfold, and giving fragments that differ only in H their own sizes, in place of one, moved some onsets by over 200 K, in several functionals alike. Growth counts as the film's where it's near its composition, the precursor doesn't go on depositing with its residues, and no one foreign solid stays favoured, with over one atom a nm² of its foreign elements on the face, through all the doses (in unlimited growth, the precursor's) of the last cycle, or of most of the last ones where they swing. One usually is after some dose, so a real film may be impure. Growth doesn't count as self-limited where a longer dose of the precursor, or of a co-reactant with Al or Zn, was found to raise the deposit steeply, to several layers. All four functionals put every checked deposition from a halide, a carbonyl or RuO4 too far uphill, by about half of its enthalpy's mean size, so a lack of growth, or etching, may be false even where they agree. This model missed our pass mark against published processes (70% of each outcome right, and temperatures within 50 K, better than guessing their median and 75% in order). So did an earlier version, whose cases guided its changes. It ran at its own doses, on flat faces, and is fitted to no case, but wasn't built blind to any. Growth counted, self-limited or not, at any temperature that the paper tried, unless one foreign solid stayed favoured. The figures are rev-vdW-DF2's. Its new cases are too few for a pass. Of 6 processes that grew the metal, it grew it in 3, but all of those are just old cases with one more dose. In 6 that grew an oxide or a nitride, it grew no metal, but nothing else either. For 7 precursors, its temperatures of decomposition were a mean 219 K from the published ones (42% of the absolute temperature; +162 K with its sign), or 120 K (23%; +40 K) if their carbon can become graphite, against 85 K for guessing their median. Many of the published ones are only upper bounds, and one is disputed. On the old cases, which are no test of the changes, it grew the metal in 19 of the 24 that did (RPBE in 4, and rev-vdW-DF2 in 2 if every adsorbate crowds every other), and wrongly in 3 of the 11 that didn't. It was off by 78 K (16%; +58 K) in 18 lowest reported temperatures of growth, against 47 K for guessing, and by 267 K (50%; +255 K) in 8 of decomposition, or 126 K (24%; +37 K) with graphite, against 86 K. Temperatures outside 50 to 650 °C count as those ends, and without graphite 9 of the 15 precursors didn't decompose below 650 °C. Most of the processes that grew the metal burn the ligands of Ru, Rh or Ir, and none confirms the model's growth from a chloride, or of a silicide or an aluminide. The model also missed our pass mark on published processes for Co, Cu, Ni, Pt, W and four nitrides, with no silicide or aluminide among them. They were listed beforehand, but the model was then changed after runs on closely related cycles, and a few weren't calculated. In rev-vdW-DF2 it grew the metal in 13 of 15 that did (7 if every adsorbate crowds every other, and 4 in RPBE), though two of those were only a Cu precursor's own decomposition. The count stayed at 13 until more of nitrogen's steps were added, which made it 14, but that came after these results had been seen, so the gain is no test. It grew the metal in just 2 of 12 more that had been set aside as poorer tests. It grew a conducting nitride in 2 of 10 that did, and only from 450 °C. Of 28 that gave an oxide, another nitride or nothing, it wrongly grew the conductor in 11 (4 with that crowding), and nothing in 14. With O₂ or O₃ as the only co-reactant, all 12 processes of Co, Cu, Ni and W really gave oxides, but it gave the metal in 7. It was off by a mean 122 K (23% of the absolute temperature; +89 K with its sign) in 11 lowest reported temperatures of growth, most of all on the nitrides, against 79 K for guessing their median. In 11 temperatures of decomposition, many only bounds and none on Cu or Ni, it was off by 264 K (51%; +264 K), or 135 K (26%; +84 K) with graphite, against 66 K. Those figures count as 650 °C the 2 that didn't grow below that, and the 7 that didn't decompose (1 with graphite)."], "members": [{"member": "Ni(CH2CHCH2)2", "note": "Any metal from the precursor by itself grows at this compound face's rates, though it would soon cover the face, so such growth may be false. As the precursor lands, a ligand already lets go of much of its hold on the metal, so its binding includes that, and its first barriers aren't those of the whole molecule. Whether a search finds such a form is partly chance, and can make similar precursors' binding differ by over 2 eV. The precursor's carbon has no sink in the model's main runs, so any that stays shuts the face, and limits the growth by assumption. A lack of deposition by the precursor alone, or a window's upper end, is therefore no sign that it's stable. In the other limit, if its carbon can also become graphite with no barrier, which may be too easy, the precursor alone first goes on depositing at 125 °C in rev-vdW-DF2. Only bare C atoms and chains become graphite, so any other fragments can jam the face, and delay that by over 100 K. Growth counts as self-limited at 150 °C in optB88-vdW, though it's unlimited at a lower temperature. Only thresholds tell the two apart, so it may still rise in step with the dose. In rev-vdW-DF2 at 175 to 300 °C a dose converts or removes nearly all of the main solid in the one layer within reach, so with a deeper reach it might go on. Near or below the simulated amounts of Si*, DFT's layers rebuild the face or react, so their saturation is unsure, and a real face may go on reacting.", "rev-vdW-DF2": 0.0, "r²SCAN+rVV10": 0.0, "optB88-vdW": 0.0, "RPBE": 0.0}, {"member": "Ni(CH2CHCH2)Cp", "note": "Any metal from the precursor by itself grows at this compound face's rates, though it would soon cover the face, so such growth may be false. As the precursor lands, a ligand already lets go of much of its hold on the metal, so its binding includes that, and its first barriers aren't those of the whole molecule. Whether a search finds such a form is partly chance, and can make similar precursors' binding differ by over 2 eV. The precursor's carbon has no sink in the model's main runs, so any that stays shuts the face, and limits the growth by assumption. A lack of deposition by the precursor alone, or a window's upper end, is therefore no sign that it's stable. In the other limit, if its carbon can also become graphite with no barrier, which may be too easy, the precursor alone first goes on depositing at 475 °C in rev-vdW-DF2. Only bare C atoms and chains become graphite, so any other fragments can jam the face, and delay that by over 100 K. Near or below the simulated amounts of Si*, DFT's layers rebuild the face or react, so their saturation is unsure, and a real face may go on reacting.", "rev-vdW-DF2": 0.0, "r²SCAN+rVV10": 0.0, "optB88-vdW": 0.0, "RPBE": 0.0}, {"member": "Ni(CO)4", "note": "Any metal from the precursor by itself grows at this compound face's rates, though it would soon cover the face, so such growth may be false. The precursor's carbon has no sink in the model's main runs, so any that stays shuts the face, and limits the growth by assumption. A lack of deposition by the precursor alone, or a window's upper end, is therefore no sign that it's stable. In the other limit, if its carbon can also become graphite with no barrier, which may be too easy, the precursor alone first goes on depositing at 50 °C in rev-vdW-DF2. Only bare C atoms and chains become graphite, so any other fragments can jam the face, and delay that by over 100 K. Near or below the simulated amounts of Si*, DFT's layers rebuild the face or react, so their saturation is unsure, and a real face may go on reacting.", "rev-vdW-DF2": 0.0, "r²SCAN+rVV10": 0.0, "optB88-vdW": 0.0, "RPBE": 0.0}, {"member": "Ni(EtCp)2", "note": "Any metal from the precursor by itself grows at this compound face's rates, though it would soon cover the face, so such growth may be false. At 600 to 625 °C in rev-vdW-DF2 the deposit rises in step with the precursor's dose, though the precursor alone deposits almost nothing. That run has only the shared steps, and may crowd the precursor's own O, N or Si differently, so either result may be false. The precursor's carbon has no sink in the model's main runs, so any that stays shuts the face, and limits the growth by assumption. A lack of deposition by the precursor alone, or a window's upper end, is therefore no sign that it's stable. In the other limit, if its carbon can also become graphite with no barrier, which may be too easy, the precursor alone first goes on depositing at 225 °C in rev-vdW-DF2. Only bare C atoms and chains become graphite, so any other fragments can jam the face, and delay that by over 100 K. Growth counts as self-limited at 425 to 550 °C in rev-vdW-DF2, though it's unlimited at a lower temperature. Only thresholds tell the two apart, so it may still rise in step with the dose. Near or below the simulated amounts of Si*, DFT's layers rebuild the face or react, so their saturation is unsure, and a real face may go on reacting.", "rev-vdW-DF2": 0.0, "r²SCAN+rVV10": 0.0, "optB88-vdW": 0.0, "RPBE": 0.0}, {"member": "Ni(Me-amd)2", "note": "Any metal from the precursor by itself grows at this compound face's rates, though it would soon cover the face, so such growth may be false. As the precursor lands, a ligand already lets go of much of its hold on the metal, so its binding includes that, and its first barriers aren't those of the whole molecule. Whether a search finds such a form is partly chance, and can make similar precursors' binding differ by over 2 eV. The precursor's carbon has no sink in the model's main runs, so any that stays shuts the face, and limits the growth by assumption. A lack of deposition by the precursor alone, or a window's upper end, is therefore no sign that it's stable. In the other limit, if its carbon can also become graphite with no barrier, which may be too easy, the precursor alone first goes on depositing at 50 °C in rev-vdW-DF2. Only bare C atoms and chains become graphite, so any other fragments can jam the face, and delay that by over 100 K. In rev-vdW-DF2 the equations couldn't be integrated at some temperatures up to 400 °C, which count as giving no growth. In rev-vdW-DF2 at 125 to 150 °C a dose converts or removes nearly all of the main solid in the one layer within reach, so with a deeper reach it might go on. Near or below the simulated amounts of Si*, DFT's layers rebuild the face or react, so their saturation is unsure, and a real face may go on reacting.", "rev-vdW-DF2": 0.0, "r²SCAN+rVV10": 0.0, "optB88-vdW": 0.0, "RPBE": 0.0}, {"member": "Ni(PF3)4", "note": "Any metal from the precursor by itself grows at this compound face's rates, though it would soon cover the face, so such growth may be false. Growth counts as self-limited at 125 °C in optB88-vdW, though it's unlimited at a lower temperature. Only thresholds tell the two apart, so it may still rise in step with the dose. Near or below the simulated amounts of Si*, DFT's layers rebuild the face or react, so their saturation is unsure, and a real face may go on reacting.", "rev-vdW-DF2": 0.0, "r²SCAN+rVV10": 0.0, "optB88-vdW": 0.0, "RPBE": 0.0}, {"member": "Ni(dmap)2", "note": "Any metal from the precursor by itself grows at this compound face's rates, though it would soon cover the face, so such growth may be false. The precursor's carbon has no sink in the model's main runs, so any that stays shuts the face, and limits the growth by assumption. A lack of deposition by the precursor alone, or a window's upper end, is therefore no sign that it's stable. In the other limit, if its carbon can also become graphite with no barrier, which may be too easy, the precursor alone first goes on depositing at 425 °C in rev-vdW-DF2. Only bare C atoms and chains become graphite, so any other fragments can jam the face, and delay that by over 100 K. Near or below the simulated amounts of Si*, DFT's layers rebuild the face or react, so their saturation is unsure, and a real face may go on reacting.", "rev-vdW-DF2": 0.0, "r²SCAN+rVV10": 0.0, "optB88-vdW": 0.0, "RPBE": 0.0}, {"member": "Ni(iPr-amd)2", "note": "Any metal from the precursor by itself grows at this compound face's rates, though it would soon cover the face, so such growth may be false. The precursor's carbon has no sink in the model's main runs, so any that stays shuts the face, and limits the growth by assumption. A lack of deposition by the precursor alone, or a window's upper end, is therefore no sign that it's stable. In the other limit, if its carbon can also become graphite with no barrier, which may be too easy, the precursor alone first goes on depositing at 200 °C in rev-vdW-DF2. Only bare C atoms and chains become graphite, so any other fragments can jam the face, and delay that by over 100 K. In rev-vdW-DF2 at 75 to 150 and 250 to 300 °C a dose converts or removes nearly all of the main solid in the one layer within reach, so with a deeper reach it might go on. Near or below the simulated amounts of Si*, DFT's layers rebuild the face or react, so their saturation is unsure, and a real face may go on reacting.", "rev-vdW-DF2": 0.0, "r²SCAN+rVV10": 0.0, "optB88-vdW": 0.0, "RPBE": 0.0}, {"member": "Ni(iPr-dad)2", "note": "Any metal from the precursor by itself grows at this compound face's rates, though it would soon cover the face, so such growth may be false. At 250 to 275 °C in optB88-vdW the deposit rises in step with the precursor's dose, though the precursor alone deposits almost nothing. That run has only the shared steps, and may crowd the precursor's own O, N or Si differently, so either result may be false. The precursor's carbon has no sink in the model's main runs, so any that stays shuts the face, and limits the growth by assumption. A lack of deposition by the precursor alone, or a window's upper end, is therefore no sign that it's stable. In the other limit, if its carbon can also become graphite with no barrier, which may be too easy, the precursor alone first goes on depositing at 225 °C in rev-vdW-DF2. Only bare C atoms and chains become graphite, so any other fragments can jam the face, and delay that by over 100 K. Growth counts as self-limited at 250 °C in rev-vdW-DF2; 425 to 650 °C in r²SCAN+rVV10; 225 °C in optB88-vdW, though it's unlimited at a lower temperature. Only thresholds tell the two apart, so it may still rise in step with the dose. At 225 to 250 °C in optB88-vdW the cycles don't settle, but swing, and their mean is given. Such swings need the model's uniform layer, and may not be real. Near or below the simulated amounts of Si*, DFT's layers rebuild the face or react, so their saturation is unsure, and a real face may go on reacting.", "rev-vdW-DF2": 0.0, "r²SCAN+rVV10": 0.0, "optB88-vdW": 0.0, "RPBE": 0.0}, {"member": "Ni(tmeda)Cl2", "note": "Any metal from the precursor by itself grows at this compound face's rates, though it would soon cover the face, so such growth may be false. The precursor's carbon has no sink in the model's main runs, so any that stays shuts the face, and limits the growth by assumption. A lack of deposition by the precursor alone, or a window's upper end, is therefore no sign that it's stable. In the other limit, if its carbon can also become graphite with no barrier, which may be too easy, the precursor alone first goes on depositing at 350 °C in rev-vdW-DF2. Only bare C atoms and chains become graphite, so any other fragments can jam the face, and delay that by over 100 K. NiCl2 leaves as fast as its vapour pressure in the model allows at 350 to 375 °C in r²SCAN+rVV10. That rate is an upper bound, and the pressure can be several powers of ten off, so any etching, onset or end of growth there is unsure. Each functional takes free Ni(tmeda)Cl2 at its own lowest spin, with 0 unpaired electrons in rev-vdW-DF2, but 2 in r²SCAN+rVV10 and 2 in RPBE. On the face they all began from rev-vdW-DF2's spin, so one that favours another may bind it too weakly, by up to several tenths of an eV. At 50 °C in r²SCAN+rVV10 the cycles don't settle, but swing, and their mean is given. Such swings need the model's uniform layer, and may not be real. In rev-vdW-DF2 at 50 to 400 °C a dose converts or removes nearly all of the main solid in the one layer within reach, so with a deeper reach it might go on. Near or below the simulated amounts of Si*, DFT's layers rebuild the face or react, so their saturation is unsure, and a real face may go on reacting.", "rev-vdW-DF2": 0.0, "r²SCAN+rVV10": 0.0, "optB88-vdW": 0.0, "RPBE": 0.0}, {"member": "NiCl2", "note": "For this halide the functionals may err downhill. rev-vdW-DF2's enthalpy of NiCl2(g) → Ni(s) + Cl2(g) at 25 °C is 0.29 eV, 63% under CCSD(T)'s 0.78 (which uses the metal's measured sublimation), and optB88-vdW's is near it. So their growth, above all by the precursor alone, may be false or begin too cold. Any metal from the precursor by itself grows at this compound face's rates, though it would soon cover the face, so such growth may be false. In rev-vdW-DF2 NiCl2's dose is over 10,000 times its vapour pressure at 50 to 275 °C, so it would probably just condense there. The model doesn't let it, so any growth there may be false. Growth counts as self-limited at 450 to 650 °C in RPBE, though it's unlimited at a lower temperature. Only thresholds tell the two apart, so it may still rise in step with the dose. In rev-vdW-DF2 at 50 to 400 °C a dose converts or removes nearly all of the main solid in the one layer within reach, so with a deeper reach it might go on. Near or below the simulated amounts of Cl* and Si*, DFT's layers rebuild the face or react, so their saturation is unsure, and a real face may go on reacting.", "rev-vdW-DF2": 0.0, "r²SCAN+rVV10": 0.0, "optB88-vdW": 0.0, "RPBE": 0.0}, {"member": "NiCp(NO)", "note": "As the precursor lands, a ligand already lets go of much of its hold on the metal, so its binding includes that, and its first barriers aren't those of the whole molecule. Whether a search finds such a form is partly chance, and can make similar precursors' binding differ by over 2 eV. The precursor's carbon has no sink in the model's main runs, so any that stays shuts the face, and limits the growth by assumption. A lack of deposition by the precursor alone, or a window's upper end, is therefore no sign that it's stable. In the other limit, if its carbon can also become graphite with no barrier, which may be too easy, the precursor alone first goes on depositing at 475 °C in rev-vdW-DF2. Only bare C atoms and chains become graphite, so any other fragments can jam the face, and delay that by over 100 K. Near or below the simulated amounts of Si*, DFT's layers rebuild the face or react, so their saturation is unsure, and a real face may go on reacting.", "rev-vdW-DF2": 0.0, "r²SCAN+rVV10": 0.0, "optB88-vdW": 0.0, "RPBE": 0.0}, {"member": "NiCp2", "note": "The precursor's carbon has no sink in the model's main runs, so any that stays shuts the face, and limits the growth by assumption. A lack of deposition by the precursor alone, or a window's upper end, is therefore no sign that it's stable. In the other limit, if its carbon can also become graphite with no barrier, which may be too easy, the precursor alone first goes on depositing at 450 °C in rev-vdW-DF2. Only bare C atoms and chains become graphite, so any other fragments can jam the face, and delay that by over 100 K. Near or below the simulated amounts of Si*, DFT's layers rebuild the face or react, so their saturation is unsure, and a real face may go on reacting.", "rev-vdW-DF2": 0.0, "r²SCAN+rVV10": 0.0, "optB88-vdW": 0.0, "RPBE": 0.0}], "agreement": {"margin": 25.0, "all methods but RPBE": {"on_each_member's_sign": {"agree": 0, "disagree": 0, "too_close_to_tell": 13}, "on_each_pair's_order": {"agree": 0, "disagree": 0, "too_close_to_tell": 78}}, "all methods": {"on_each_member's_sign": {"agree": 0, "disagree": 0, "too_close_to_tell": 13}, "on_each_pair's_order": {"agree": 0, "disagree": 0, "too_close_to_tell": 78}}, "r²SCAN+rVV10 against rev-vdW-DF2": {"on_each_member's_sign": {"agree": 0, "disagree": 0, "too_close_to_tell": 13}, "on_each_pair's_order": {"agree": 0, "disagree": 0, "too_close_to_tell": 78}, "mean_difference": 0.0, "mean_absolute_difference_as_percent_of_the_mean_size": null, "mean_absolute_difference_in_changes_between_members_as_percent_of_their_mean_size": null}, "optB88-vdW against rev-vdW-DF2": {"on_each_member's_sign": {"agree": 0, "disagree": 0, "too_close_to_tell": 13}, "on_each_pair's_order": {"agree": 0, "disagree": 0, "too_close_to_tell": 78}, "mean_difference": 0.0, "mean_absolute_difference_as_percent_of_the_mean_size": null, "mean_absolute_difference_in_changes_between_members_as_percent_of_their_mean_size": null}, "RPBE against rev-vdW-DF2": {"on_each_member's_sign": {"agree": 0, "disagree": 0, "too_close_to_tell": 13}, "on_each_pair's_order": {"agree": 0, "disagree": 0, "too_close_to_tell": 78}, "mean_difference": 0.0, "mean_absolute_difference_as_percent_of_the_mean_size": null, "mean_absolute_difference_in_changes_between_members_as_percent_of_their_mean_size": null}}}]}